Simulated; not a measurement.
{"property": "nucleation of a metal on a surface: a small cluster, flat against heaped", "metal": "W", "atoms": 6, "substrate": "TiN(111), with a full layer of O in the places of the next N, and H on one O in three", "series": ["W clusters on TiN(111), with a full layer of O in the places of the next N, and H on one O in three, by the number of atoms", "Clusters of 6 atoms on TiN(111), with a full layer of O in the places of the next N, and H on one O in three, by the metal", "Clusters of 6 W atoms, by the substrate"], "slab": "The slab was cut from the bulk crystal, with 7 atomic layers, of which 4 are Ti. The lowest 3 are held at the bulk's places. A held layer of O covers its back. Its cell has 112 atoms. The full, ordered layer is an idealised ending.", "method": "Plane-wave PAW DFT, with a dipole correction, a 3×3 k-mesh and 0.15 eV of Gaussian smearing, from which the energies are extrapolated to none. r²SCAN+rVV10 (cutoff 570 eV) chose the structures. RPBE (510 eV) and PBEsol (510 eV) relaxed those again wherever they give a value, with no wider search. All are on r²SCAN+rVV10's lattice. In the DFT code each final energy had a search for lower electronic states with collinear spins, which doesn't try every magnetic order. There is no spin–orbit, zero-point or thermal term, and no vibrations were calculated. The free atom is in each method's lowest state, which needn't be the real atom's.", "search": "The learned potentials PET-MAD-S v1.6.0 and PET-OMat-S v1.0.0 (with D3) and a third one relaxed 526 random, grown and altered starts, and any that split or came within 4.3 Å of its periodic image was dropped. r²SCAN+rVV10 at 450 eV on a 2×2 k-mesh shifted off Γ began to relax 18 of their low structures, and went on with 5, of which 2 had the full settings. A potential also chose some of the relaxations' steps, but every structure here ends on DFT's own forces (at most 0.06 eV/Å, or 0.08 in the other relaxed methods).", "definitions": "A cluster is heaped if an atom sits on top of others, or stands over 1.2 Å above one and clearly further from the slab, so an upright one counts. Any other is called flat, and can be tilted, puckered or even three-dimensional. Either may be a saddle. One under which a bond of the slab has parted counts apart, as reacted. Reactions, alloying and defects weren't searched for. But for their difference, the energies are of the lower of flat and heaped, and a positive binding is a gain.", "known_errors": "This method missed our own marks against measurements. In r²SCAN+rVV10, dimers' binding on metals had a median error of 47% (0.09 eV; always guessing the measured median gives 34%), too strong in 6 of 14, with the right sign in 10 of 11 changes over 0.1 eV. Lone atoms' binding, nearly all on metals, had a median error of 26% (0.53 eV; always guessing the measured median gives 15%), too strong in 21 of 26, with the right sign in 48 of 62 changes over 0.1 eV. Whether the flat cluster of six is the lower gave the observed wetting in 50 of 59 pairs, and wrongly said 'wets' in 9 and 'does not wet' in 0, while guessing that metals alone are wetted gets 50. No nitride, silica or passivated face was among these. A search of twice the effort from another seed, on 25 random pairs of this sort, ended over 0.1 eV lower for 8 of 129 structures and as much higher for 1 (by at most 1.2 eV, or 11% of that one's binding against free atoms). It found 6 forms that the first hadn't, and missed 3. With a denser mesh (and a metal one layer thicker) or a wider sheet, the binding per atom of 12 clusters of four against free atoms moved by at most 0.09 eV (2%). Heaped less flat moved by at most 0.11 eV (10% of its mean size), but for one case whose new search missed the lowest heap, by 2.0 eV.", "doubts": ["Some of these results are doubtful; see the notes after them."], "energies_eV": {"binding per atom, against lone adatoms": {"r²SCAN+rVV10": 2.6, "PBEsol": 2.38}, "binding of the last atom, against a lone adatom": {"r²SCAN+rVV10": 4.08, "PBEsol": 3.97}, "energy per atom over the bulk metal": {"r²SCAN+rVV10": 3.23, "RPBE": 2.88, "PBEsol": 3.1}, "binding per atom, against free atoms": {"r²SCAN+rVV10": 5.12, "RPBE": 4.78, "PBEsol": 6.04}, "binding against two clusters, of 4 and 2 atoms": {"r²SCAN+rVV10": 6.64, "RPBE": 6.3, "PBEsol": 7.37}, "binding against two clusters, of 3 and 3 atoms": {"r²SCAN+rVV10": 7.08, "RPBE": 6.55, "PBEsol": 7.4}}, "agreement_on_the_sign": {"binding per atom, against lone adatoms": "all 2 methods agree"}, "forms_not_found": {"flat": "Of the flat structures that r²SCAN+rVV10 followed, 2 became heaped."}, "reacted_over_the_lowest_intact_in_r²SCAN+rVV10_eV": -2.79, "structures_in_r²SCAN+rVV10": {"surface_cell_ang": [[10.35, 0.0], [-5.17, 8.96]], "heaped": {"shape": "three-dimensional", "raised_atoms": 3, "distances_between_neighbours_ang": [2.37, 2.37, 2.4, 2.41, 2.42, 2.47, 2.48, 2.62, 2.62, 2.7, 2.72, 2.8], "each_atom's_nearest_in_the_slab_ang": ["H 3.00", "O 2.17, O 2.23", "O 2.13", "H 2.98", "O 2.17, O 2.20", "H 3.51"], "heights_over_the_clean_slab's_highest_atom_but_H_ang": [3.66, 1.66, 1.94, 3.64, 1.63, 3.92], "largest_move_of_a_slab_atom_but_H_ang": 0.25, "bader_charge_e": 1.58, "atoms'_Hirshfeld_moments_muB": [0.0, 0.0, 0.0, 0.0, 0.0, 0.0], "moment_of_the_cell_muB": 0.0, "work_function_eV": 3.37, "binding_within_the_cluster_lifted_off_and_frozen_eV": 24.75, "binding_of_that_frozen_cluster_to_the_slab_eV": 5.99, "distance_to_its_periodic_image_ang": 7.5, "atoms_from_its_middle_ang": ["W 1.24 -0.90 0.91", "W -0.11 -1.47 -1.08", "W 1.39 0.78 -0.80", "W -0.12 1.54 0.90", "W -1.29 0.65 -1.11", "W -1.10 -0.60 1.18"], "nearest_slab_atoms_ang": ["O 2.34 1.33 -2.63", "O -0.22 -2.97 -2.65", "O -2.66 1.31 -2.66", "O -0.32 -0.19 -2.89", "H 2.30 -1.55 -1.81", "H -0.12 2.85 -1.79", "H -2.72 -1.51 -1.80", "O -0.21 2.92 -2.77", "Ti 0.62 -1.65 -3.99", "O 2.40 -1.64 -2.79", "Ti -1.99 -0.10 -4.01", "O -2.84 -1.63 -2.78", "Ti 0.68 1.35 -3.93"]}, "reacted": {"shape": "three-dimensional", "distances_between_neighbours_ang": [2.38, 2.49, 2.54, 2.55, 2.56, 2.58, 2.59, 2.6, 2.6, 2.66, 2.66, 2.71], "each_atom's_nearest_in_the_slab_ang": ["O 2.12, O 2.12", "O 3.76", "O 1.93", "O 2.13, O 2.13", "O 2.13, O 2.13", "O 3.75"], "heights_over_the_clean_slab's_highest_atom_but_H_ang": [1.08, 3.22, 3.15, 1.09, 1.09, 3.2], "slab_bonds_parted": {"O–Ti": 3}, "largest_move_of_a_slab_atom_but_H_ang": 5.08, "bader_charge_e": 1.96, "atoms'_Hirshfeld_moments_muB": [0.0, 0.0, 0.0, 0.0, 0.0, 0.0], "moment_of_the_cell_muB": 0.0, "work_function_eV": 3.52, "distance_to_its_periodic_image_ang": 7.5, "atoms_from_its_middle_ang": ["W -0.72 -1.36 -1.06", "W 0.67 -1.18 1.08", "W -1.52 -0.01 1.01", "W -0.72 1.35 -1.04", "W 1.57 0.00 -1.05", "W 0.71 1.20 1.06"], "nearest_slab_atoms_ang": ["O -3.35 0.01 1.63", "O 0.01 -3.03 -2.13", "O -2.54 -1.55 -2.14", "O 0.01 3.02 -2.14", "O 2.68 1.46 -2.12", "O 2.68 -1.47 -2.12", "O -2.53 1.55 -2.14", "H -3.86 -0.67 2.07", "Ti -1.65 0.00 -3.27", "Ti 0.92 1.49 -3.28", "Ti 0.92 -1.50 -3.28", "Ti -1.66 -2.97 -3.34", "Ti -1.65 2.96 -3.34", "Ti 3.48 0.00 -3.33"]}}, "lone_adatom": {"binding_against_the_free_atom_eV": {"r²SCAN+rVV10": 2.52, "PBEsol": 3.66}, "in_r²SCAN+rVV10": {"each_atom's_nearest_in_the_slab_ang": ["O 1.95, O 1.96, O 2.03"], "heights_over_the_clean_slab's_highest_atom_but_H_ang": [0.76], "largest_move_of_a_slab_atom_but_H_ang": 0.82, "bader_charge_e": 1.04, "atoms'_Hirshfeld_moments_muB": [0.5], "moment_of_the_cell_muB": 0.6, "work_function_eV": 3.23}}, "free_atom's_unpaired_electrons": {"r²SCAN+rVV10": 6.0, "RPBE": 6.0, "PBEsol": 6.0}, "bulk_metal_cohesive_energy_eV": {"r²SCAN+rVV10": 8.35, "RPBE": 7.66, "PBEsol": 9.14}, "clean_slab_in_r²SCAN+rVV10": {"work_function_eV": 3.55}, "other_runs": "Those of the lone adatom, the clean slab and the other references are in this pair's record of two atoms, and each smaller cluster's in its own.", "notes_on_the_results": {"doubts": ["With 6 W a learned potential gave a lower structure that came too near its periodic image, such as an endless chain, so a larger cell may hold a lower and longer shape.", "With 1, 2, 3, 4, 5 and 6 W a reacted structure lies lower in r²SCAN+rVV10, so the intact ones that the energies use are only metastable."]}, "run_times": ["relaxations with a learned potential, and not DFT, 4 runs (118 atoms): 1 to 40 s each on one shared H100.", "search for a cluster's structures on the learned potential PET-MAD-S v1.6.0 (118 atoms): 703 s on 8 vCPUs (Intel Xeon).", "search for a cluster's structures on the learned potential PET-OMat-S v1.0.0 (118 atoms): 1,086 s on 8 vCPUs (AMD EPYC).", "r²SCAN+rVV10 points of a first look at a cluster (first steps chosen on PET-OMat-S v1.0.0, corrected to them), in the DFT code, 8 runs (118 atoms): 187 to 607 s each on 16 vCPUs (AMD EPYC, Intel Xeon, Intel Xeon 6975P-C).", "r²SCAN+rVV10 points of a first look at a cluster, in the DFT code, 6 runs (118 atoms): 180 to 378 s each on 16 vCPUs (Intel Xeon, Intel Xeon 6975P-C, Intel Xeon Platinum 8488C).", "r²SCAN+rVV10 points of a first look at a cluster (first steps chosen on PET-MAD-S v1.6.0, corrected to them), in the DFT code, 4 runs (118 atoms): 251 to 378 s each on 16 vCPUs (AMD EPYC, Intel Xeon, Intel Xeon 6975P-C).", "r²SCAN+rVV10 points that relax a cluster (first steps chosen on PET-OMat-S v1.0.0, corrected to them), in the DFT code, 2 runs (118 atoms): 665 to 1,091 s each on 8 vCPUs (AMD EPYC 9755).", "r²SCAN+rVV10 points that relax a cluster (first steps chosen on PET-MAD-S v1.6.0, corrected to them), in the DFT code (118 atoms): 293 s on 8 vCPUs (AMD EPYC 9755).", "r²SCAN+rVV10 points that relax a cluster (first steps chosen on PET-OMat-S v1.0.0, corrected to them), in the DFT code (118 atoms): 374 s on 16 vCPUs (AMD EPYC).", "r²SCAN+rVV10 points that relax a cluster, with the search for lower states (first steps chosen on PET-OMat-S v1.0.0, corrected to them), in the DFT code (118 atoms): 1,324 s on 32 vCPUs (AMD EPYC 9755).", "r²SCAN+rVV10 points that relax a cluster, with the search for lower states, in the DFT code (118 atoms): 882 s on 32 vCPUs (AMD EPYC 9755).", "RPBE points that relax a cluster, with the search for lower states (first steps chosen on PET-OMat-S v1.0.0, corrected to them), in the DFT code (118 atoms): 903 s on 32 vCPUs (AMD EPYC 9755).", "PBEsol points that relax a cluster, with the search for lower states (first steps chosen on PET-OMat-S v1.0.0, corrected to them), in the DFT code (118 atoms): 234 s on 32 vCPUs (AMD EPYC).", "r²SCAN+rVV10 single points of a cluster lifted off its slab, with the search for lower states, in the DFT code (6 atoms): 888 s on 8 vCPUs (AMD EPYC 9755)."]}